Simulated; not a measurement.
{"formula": "Li3Si9B36C", "space_group": "R3m", "property": "plasma frequency and Fermi velocity", "method": {"name": "r²SCAN", "program": "The DFT code and BoltzTraP2 26.3.1", "known_error": "In our tests on 28 metals, its plasma frequencies missed the measured ones by 13% in the median and were mostly too high, most of all in the magnets Fe and FeSn, at 1.7 and 2.6 times the measured."}, "notes": ["BoltzTraP2 interpolated the bands from 2783 irreducible k-points. The sums over the Fermi surface are at 300 K, without spin–orbit coupling. The plasma frequency is Drude's, unscreened. All electrons are taken to have one mean free path λ, which isn't calculated. Correlations that make electrons heavier are left out."], "structure": {"cell": {"a": 10.062, "c": 16.439}, "sites": [["Li", "9b", 0.16, 0.84, 0], ["Si", "3a", 0, 0, 0.1115], ["Si", "3a", 0, 0, 0.2529], ["Si", "3a", 0, 0, 0.6369], ["Si", "9b", 0.132, 0.868, 0.2878], ["Si", "9b", 0.2019, 0.7981, 0.7399], ["B", "9b", 0.098, 0.902, 0.5765], ["B", "9b", 0.147, 0.853, 0.4106], ["B", "9b", 0.1906, 0.8094, 0.6161], ["B", "9b", 0.2461, 0.7539, 0.4504], ["B", "18c", 0.0038, 0.1767, 0.8793], ["B", "18c", 0.0078, 0.3041, 0.5638], ["B", "18c", 0.0425, 0.3693, 0.4621], ["B", "18c", 0.1572, 0.4878, 0.1482], ["C", "3a", 0, 0, 0.7469]], "relaxed_in": "r²SCAN", "starting_structure": "a guess, made by putting other elements into another crystal's structure, and relaxing or resizing it with learned potentials"}, "values": {"plasma_frequency_eV": 1.89, "rms_fermi_velocity_1e5_m_per_s": 2.21, "resistivity_times_mean_free_path_1e-16_ohm_m2": 33.0, "lowest_plasma_frequency_eV": 1.66, "highest_plasma_frequency_eV": 1.99, "resistivity_times_mean_free_path_along_best_axis_1e-16_ohm_m2": 30.1, "resistivity_times_mean_free_path_along_worst_axis_1e-16_ohm_m2": 41.0}, "ground_state": {"method": "r²SCAN", "program": "dft", "energy_above_hull_meV_per_atom": 24, "magnetic_order": "none"}, "notes_on_the_results": {"notes": ["The plasma frequency is 1.99 eV in the ab plane and 1.66 along c, with a root mean square of 1.89. On their own k-mesh, these sums have 0.27 states per eV and atom at the Fermi level.", "The resistivity times λ is 30.1 × 10⁻¹⁶ Ω m² in the ab plane and 41.0 along c, with a harmonic mean of 33.0.", "The remaining notes are on the crystal's structure and ground state.", "The ground state's Fermi level lies about 0.3 eV below a gap of about 2.5 eV, with 3 holes between them for every 49 atoms."]}, "run_times": {"this_property": ["r²SCAN single point with band energies, 13 runs (49 atoms, 108 k-points): from 25 s (bands at 26 k-points) to 4.2 min (bands at 1,008 k-points) on 16 vCPUs (Intel Xeon), summing to 29 min.", "BoltzTraP2, band interpolation and Boltzmann transport, 6 runs (49 atoms, 6 bands): from 2 s (58 irreducible k-points) to 51 s (2,783 irreducible k-points) on 4 vCPUs, summing to 67 s.", "Together these used 7.8 vCPU-hours."]}}